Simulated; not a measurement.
{"material": "amorphous Si₆₅Al₂₉Ti₆ oxide", "family": "silicate, aluminate and oxynitride glasses", "design": {"Al": 29, "Mg": 0, "Sr": 0, "La": 0, "Y": 0, "Sc": 0, "Ta": 0, "Ti": 6, "nitrogen": 0}, "nominal_atomic_percent": {"Si": 22.77, "Al": 10.16, "Ti": 2.1, "O": 64.97}, "method": "One small cell of this glass, which a learned potential quenched from the melt. r²SCAN in the DFT code relaxed the atoms without spin, in a cell whose volume the potential had set, and HSE06 was run on the result. A gap lies between a cell's highest filled and lowest empty levels at Γ, so tail and defect states count. The formation energy is from the elements' crystals and O₂ and N₂ molecules, with no correction. The quench is many orders of magnitude faster than any real melt's, and the glass has no hydrogen or pores, so a deposited film may be denser or lighter. This composition may crystallise or unmix when it is really melted.", "check_against_measurements": "None of these values has been checked against measurements.", "atoms_in_the_cell": {"Al": 8, "O": 52, "Si": 18, "Ti": 2}, "shows_crystalline_order": false, "formation_energy_ev_per_atom": -2.971, "r2scan_gap_ev": 3.595, "hse06_gap_ev": 4.953, "relaxation": {"converged": true, "steps": 8, "energy_change_ev": -0.183, "largest_force_left_ev_per_angstrom": 0.049}, "structure_from_the_learned_potential": {"cubic_cell_side_angstrom": 10.5, "positions_angstrom": {"Al": [[10.166, 7.402, 9.642], [2.929, 0.989, 3.647], [3.431, 2.952, 0.203], [5.358, 1.321, 2.289], [4.553, 5.799, 4.508], [2.418, 4.092, 8.368], [7.972, 9.5, 8.158], [3.684, 9.65, 8.756]], "O": [[6.51, 9.301, 9.186], [2.357, 10.128, 4.516], [2.837, 5.558, 4.014], [6.526, 6.943, 0.139], [8.52, 7.973, 9.174], [3.653, 9.426, 10.471], [0.043, 3.651, 1.413], [6.272, 2.344, 8.675], [9.128, 2.345, 3.512], [8.929, 7.069, 5.364], [3.864, 0.346, 2.209], [4.518, 0.481, 8.126], [5.379, 2.221, 0.715], [3.091, 5.443, 7.58], [9.838, 4.981, 6.824], [5.271, 4.267, 4.674], [1.952, 4.183, 10.144], [5.528, 6.081, 8.381], [1.402, 7.783, 3.521], [9.615, 2.934, 8.724], [9.444, 2.52, 6.113], [4.725, 2.47, 6.49], [1.504, 1.908, 3.151], [3.811, 3.041, 8.895], [6.964, 2.288, 5.057], [10.371, 8.731, 0.218], [3.577, 7.918, 8.013], [8.092, 9.262, 6.48], [2.682, 1.416, 0.17], [3.593, 3.661, 1.81], [10.324, 9.326, 4.99], [1.531, 10.1, 1.582], [0.803, 7.371, 8.358], [10.349, 1.095, 0.209], [2.016, 9.761, 8.15], [7.694, 8.956, 1.149], [4.6, 1.813, 3.929], [8.358, 4.53, 4.765], [4.746, 6.749, 5.927], [0.21, 5.501, 4.258], [1.832, 8.023, 6.036], [10.313, 5.87, 10.426], [8.032, 9.037, 3.807], [6.843, 0.528, 2.509], [9.518, 10.475, 2.18], [4.956, 6.274, 2.847], [8.828, 0.384, 8.708], [1.613, 5.723, 1.862], [1.273, 3.293, 7.382], [6.518, 4.392, 10.268], [8.013, 2.168, 0.113], [4.222, 5.665, 0.132]], "Si": [[1.888, 8.26, 7.626], [6.571, 2.78, 10.211], [5.698, 5.757, 9.962], [9.202, 1.639, 9.6], [1.45, 6.169, 3.501], [4.819, 2.024, 8.021], [8.83, 8.691, 5.188], [0.787, 4.85, 0.639], [7.955, 9.894, 2.447], [5.402, 2.756, 5.064], [1.372, 8.897, 4.742], [7.242, 8.31, 10.24], [10.186, 3.421, 7.262], [9.466, 5.564, 5.337], [8.452, 2.905, 4.874], [0.063, 10.089, 0.935], [2.944, 0.019, 0.879], [4.273, 6.495, 7.426]], "Ti": [[3.71, 5.426, 1.898], [10.449, 2.072, 2.32]]}}, "structure_relaxed_by_dft": {"cubic_cell_side_angstrom": 10.5, "positions_angstrom": {"Al": [[10.173, 7.368, 9.662], [2.945, 0.975, 3.709], [3.391, 3.035, 0.209], [5.364, 1.29, 2.31], [4.636, 5.841, 4.499], [2.432, 4.122, 8.337], [7.936, 9.468, 8.136], [3.524, 9.642, 8.775]], "O": [[6.486, 9.224, 9.16], [2.346, 10.117, 4.56], [2.944, 5.778, 3.89], [6.608, 6.889, 0.148], [8.556, 7.987, 9.182], [3.505, 9.458, 10.499], [0.161, 3.59, 1.43], [6.242, 2.222, 8.714], [9.212, 2.332, 3.498], [9.027, 7.062, 5.359], [3.834, 0.355, 2.234], [4.362, 0.478, 8.167], [5.408, 2.187, 0.76], [3.126, 5.439, 7.513], [9.891, 4.957, 6.814], [5.227, 4.267, 4.779], [1.963, 4.243, 10.126], [5.534, 6.154, 8.368], [1.303, 7.84, 3.501], [9.628, 2.909, 8.698], [9.461, 2.509, 6.1], [4.769, 2.41, 6.512], [1.556, 1.976, 3.274], [3.818, 3.071, 8.905], [7.003, 2.323, 4.999], [10.472, 8.691, 0.244], [3.512, 7.925, 7.994], [8.053, 9.221, 6.454], [2.656, 1.499, 0.207], [3.654, 3.748, 1.795], [10.281, 9.391, 4.991], [1.454, 10.26, 1.637], [0.793, 7.256, 8.361], [10.307, 1.056, 0.166], [1.869, 9.701, 8.163], [7.687, 8.975, 1.105], [4.626, 1.802, 3.958], [8.432, 4.533, 4.726], [4.774, 6.815, 5.91], [0.319, 5.471, 4.294], [1.737, 7.992, 6.024], [10.257, 5.819, 10.453], [8.005, 8.944, 3.788], [6.839, 0.485, 2.555], [9.491, 10.432, 2.19], [5.136, 6.124, 2.819], [8.76, 0.371, 8.695], [1.602, 5.766, 1.847], [1.304, 3.264, 7.376], [6.426, 4.361, 10.187], [8.014, 2.2, 0.087], [4.226, 5.803, 0.123]], "Si": [[1.819, 8.203, 7.619], [6.547, 2.753, 10.214], [5.691, 5.782, 9.937], [9.169, 1.622, 9.57], [1.464, 6.233, 3.473], [4.783, 1.983, 8.056], [8.824, 8.67, 5.174], [0.799, 4.859, 0.653], [7.941, 9.84, 2.448], [5.433, 2.753, 5.091], [1.314, 8.913, 4.754], [7.254, 8.278, 10.216], [10.217, 3.394, 7.249], [9.545, 5.552, 5.331], [8.508, 2.912, 4.845], [0.01, 10.081, 0.926], [2.881, 0.094, 0.909], [4.281, 6.536, 7.4]], "Ti": [[3.768, 5.513, 1.896], [0.06, 2.037, 2.355]]}}, "run_times": ["a learned potential's quench at 7 K/ps in LAMMPS, 4 melts to a run, 4 runs (397 to 402 atoms): 3,678 to 3,863 s each on 4 vCPUs (AMD EPYC).", "a learned potential's quench of 6 small cells in LAMMPS (80 atoms): 198 s on 4 vCPUs (AMD EPYC).", "r²SCAN relaxation, 6 runs (80 atoms): 28 to 82 s each on 16 vCPUs (AMD EPYC, Intel Xeon).", "r²SCAN single point, 6 runs (80 atoms): 6 to 51 s each on 16 vCPUs (AMD EPYC, Intel Xeon).", "HSE06 single point, 6 runs (80 atoms): 12 to 36 s each on 16 vCPUs (AMD EPYC, Intel Xeon)."]}